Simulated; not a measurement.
{"title": "Ordered monolayers of R–PO(OH)₂ (R = 11-hydroxyundecyl) on bare GaN(10-10)", "method": "Plane-wave PAW DFT in VASP 6.6.1, at 0 K with no vibrations. rev-vdW-DF2 relaxed the structures, and r²SCAN+rVV10, optB88-vdW and BEEF-vdW are single points on those. The three vdW-DFs use VASP's recommended PAW datasets at 500 eV, and r²SCAN+rVV10 harder ones at 600 eV. The single points have real-space projectors, a dipole correction and on a metal a finer mesh of k-points than the relaxations. Smearing is Gaussian, of 0.15 eV on a metal and otherwise 0.03, and energies are extrapolated to none. At each density, rigid molecules with extended chains were packed from random starts, the learned potential PET-MAD-S with D3 relaxed and varied the best of those, and DFT relaxed the lowest few. The free molecule is the lowest of up to four conformers, with its chain extended. A second search on the potential began from the lowest arrangements of the heads and their protons that it had found with ethyl tails.", "known_errors": "This kind of calculation missed our marks against measured monolayers, each of which was compared at its measured density, or else at the one with the lowest energy per molecule. For 33 layers the change of work function was off by 0.5 to 0.6 eV (69 to 87%, by the functional), mostly too negative, which is about as poor as guessing one value. Only 8 of those were measured from a clean face, and there rev-vdW-DF2 was off by 0.4 eV (56%). The tilts of 22 were off by 23° (109%), mostly too large. The thicknesses of 13 were off by 18%, and the densities of 18 by 19%, both mostly too small. The energies are unchecked. A second, harder search of 55 random layers found a packing over 0.1 eV lower for 3 of them, by up to 0.3 eV (16%). It moved their changes of work function, which depend strongly on the packing, by about 0.14 eV (12%) on average, and by up to 1.6 eV. Finer k-points moved 16 layers' energies by at most 0.02 eV (0.3% on average). The layer is a perfect crystal with at most three molecules in its cell, on a flat face. So small a cell can space the heads unevenly, which overstates a layer's crowding. A real layer has disordered chains, domains and pinholes, and may rebuild the face, as thiolates do on Cu, Ag and Au by binding adatoms. The search started from the stated form of the head, with acidic protons free to move, so another form may be lower. No barrier to forming the layer, or to its falling apart, was calculated. The energies leave out the entropy that a gas loses on binding, and any solvent, so they don't by themselves say which density forms. ", "face": {"name": "bare GaN(10-10)", "made": "The slab was cut from the bulk crystal, with 4 bilayers and a bare, relaxed back. The lowest 2 are held. It keeps the lattice constants of r²SCAN+rVV10, and was relaxed again in each layer's own cell."}, "molecule": {"formula": "C₁₁H₂₅O₄P", "smiles": "OP(=O)(O)CCCCCCCCCCCO", "R": "11-hydroxyundecyl"}, "equation": "R–PO(OH)₂ → RPO₃H* + H*", "notation": "* marks what is on the face, and a negative energy is downhill from the clean face and the gas. The H* is on one of the face's anions. A tilt is from the face's normal, and the thickness runs from the clean face's highest atom to each molecule's highest, both other than H, and is averaged over the cell's molecules. The change of work function is that of the vacuum level over the face, against that under the slab. It leaves out band bending.", "layers": [{"molecules_per_nm²": 4.06, "area_per_molecule_Å²": 24.7, "molecules_in_the_cell": 2, "k_points": "2×3", "energy_of_the_equation_per_molecule_eV": {"rev-vdW-DF2": -5.19, "r²SCAN+rVV10": -5.56, "optB88-vdW": -5.76, "BEEF-vdW": -4.68}, "energy_per_area_in_rev-vdW-DF2_eV_per_nm²": -21.0, "change_of_work_function_eV": {"rev-vdW-DF2": 1.4, "r²SCAN+rVV10": 1.52, "optB88-vdW": 1.43, "BEEF-vdW": 1.59}, "tilt_of_each_tail_degrees": [44, 42], "thickness_Å": 14.0, "gauche_bonds_within_the_cell's_tails": 0, "each_molecule's_bonds_to_the_face_Å": ["O–Ga 1.85, O–Ga 1.86", "O–Ga 1.86"], "packings_relaxed_with_the_potential": 480, "DFT's_other_packings_above_it_eV_per_molecule": [0.07, 0.09, 0.11], "notes_on_the_results": {"doubts": ["Protons moved as it relaxed. In each cell the molecules have given 3 to the face, where by the equation they give 2. The values are of the relaxed structure."]}}, {"molecules_per_nm²": 3.04, "area_per_molecule_Å²": 32.9, "molecules_in_the_cell": 1, "k_points": "3×3", "energy_of_the_equation_per_molecule_eV": {"rev-vdW-DF2": -6.02, "r²SCAN+rVV10": -6.47, "optB88-vdW": -6.57, "BEEF-vdW": -5.52}, "energy_per_area_in_rev-vdW-DF2_eV_per_nm²": -18.3, "change_of_work_function_eV": {"rev-vdW-DF2": 0.58, "r²SCAN+rVV10": 0.7, "optB88-vdW": 0.6, "BEEF-vdW": 0.77}, "tilt_of_each_tail_degrees": [59], "thickness_Å": 11.1, "gauche_bonds_within_the_cell's_tails": 0, "each_molecule's_bonds_to_the_face_Å": ["O–Ga 1.85, O–Ga 1.85"], "packings_relaxed_with_the_potential": 240, "DFT's_other_packings_above_it_eV_per_molecule": [0.01, 0.11], "notes_on_the_results": {"doubts": ["Protons moved as it relaxed. In each cell the molecules have given 2 to the face, where by the equation they give 1. The values are of the relaxed structure."]}}, {"molecules_per_nm²": 2.43, "area_per_molecule_Å²": 41.1, "molecules_in_the_cell": 2, "k_points": "1×3", "energy_of_the_equation_per_molecule_eV": {"rev-vdW-DF2": -5.87, "r²SCAN+rVV10": -6.33, "optB88-vdW": -6.43, "BEEF-vdW": -5.28}, "energy_per_area_in_rev-vdW-DF2_eV_per_nm²": -14.3, "change_of_work_function_eV": {"rev-vdW-DF2": 1.77, "r²SCAN+rVV10": 1.88, "optB88-vdW": 1.8, "BEEF-vdW": 1.93}, "tilt_of_each_tail_degrees": [67, 66], "thickness_Å": 9.0, "gauche_bonds_within_the_cell's_tails": 3, "each_molecule's_bonds_to_the_face_Å": ["O–Ga 1.84, O–Ga 1.85", "O–Ga 1.85, O–Ga 1.85"], "packings_relaxed_with_the_potential": 479, "DFT's_other_packings_above_it_eV_per_molecule": [0.04, 0.06], "notes_on_the_results": {"doubts": ["Protons moved as it relaxed. In each cell the molecules have given 4 to the face, where by the equation they give 2. The values are of the relaxed structure."]}}], "between_the_densities": {"molecules_per_nm²_with_the_lowest_energy_per_molecule": {"rev-vdW-DF2": 3.04, "r²SCAN+rVV10": 3.04, "optB88-vdW": 3.04, "BEEF-vdW": 3.04}, "one_density_is_within_0.05_eV_of_the_lowest_in_every_method": true, "energy_of_each_added_molecule_eV": {"from 2.43 to 3.04 per nm²": {"rev-vdW-DF2": -6.6, "r²SCAN+rVV10": -7.1, "optB88-vdW": -7.1, "BEEF-vdW": -6.5}, "from 3.04 to 4.06 per nm²": {"rev-vdW-DF2": -2.7, "r²SCAN+rVV10": -2.8, "optB88-vdW": -3.3, "BEEF-vdW": -2.2}}, "note": "An added molecule's energy is a small difference between two layers, which magnifies their errors several times."}, "structure_of_one_layer": {"molecules_per_nm²": 4.06, "cell_Å": [[-8.053, 1.516, 0.0], [-0.323, -6.063, 0.0], [0.0, 0.0, 48.0]], "atoms_Å": ["Ga -1.47 -0.62 1.25 held", "N -2.65 -5.10 1.00 held", "Ga -1.55 -3.80 1.80 held", "N -2.48 -2.09 1.88 held", "Ga -0.33 -6.04 3.78 held", "N -1.26 -4.34 3.73 held", "Ga -8.21 -1.52 4.62 held", "N -1.09 -1.32 4.65 held", "Ga -6.99 -3.78 6.51", "N -7.91 -2.07 6.49", "Ga -1.56 -3.78 7.40", "N -2.49 -2.06 7.46", "Ga -8.07 1.52 9.28", "N -1.27 -4.35 9.23", "Ga -0.17 -3.07 10.19", "N -3.90 -2.82 10.16", "Ga -7.06 -3.65 1.25 held", "N -7.91 -2.07 1.00 held", "Ga -6.81 -0.77 1.80 held", "N -7.74 0.94 1.88 held", "Ga -5.59 -3.01 3.78 held", "N -6.52 -1.31 3.73 held", "Ga -5.42 -0.00 4.62 held", "N -6.68 -4.35 4.65 held", "Ga -4.19 -2.26 6.51", "N -5.12 -0.55 6.50", "Ga -6.82 -0.76 7.43", "N -7.76 0.96 7.43", "Ga -5.60 -3.02 9.28", "N -6.52 -1.31 9.29", "Ga -5.41 -0.01 10.24", "N -1.08 -1.35 10.20", "Ga -4.27 -2.13 1.25 held", "N -5.12 -0.56 1.00 held", "Ga -4.02 0.75 1.80 held", "N -5.27 -3.61 1.88 held", "Ga -2.80 -1.50 3.78 held", "N -3.73 0.21 3.73 held", "Ga -2.95 -4.55 4.62 held", "N -3.88 -2.83 4.65 held", "Ga -1.40 -0.75 6.51", "N -2.66 -5.10 6.49", "Ga -4.35 -5.30 7.44", "N -5.28 -3.58 7.43", "Ga -2.80 -1.48 9.31", "N -3.71 0.22 9.31", "Ga -2.95 -4.50 10.20", "N -6.68 -4.38 10.14", "O -10.18 2.98 11.98", "P -8.78 2.88 12.67", "O -7.72 3.73 11.86", "O -8.38 1.42 12.77", "C -8.92 3.74 14.24", "C -7.72 3.48 15.17", "C -7.93 2.24 16.05", "C -6.72 1.94 16.93", "C -6.93 0.71 17.81", "C -5.76 0.45 18.77", "C -5.97 -0.75 19.68", "C -4.80 -0.97 20.64", "C -4.94 -2.19 21.56", "C -3.70 -2.37 22.43", "C -3.74 -3.58 23.35", "O -2.50 -3.80 24.04", "H -6.43 1.99 11.13", "H -9.87 3.45 14.71", "H -8.99 4.81 13.97", "H -7.58 4.37 15.81", "H -6.80 3.38 14.58", "H -8.82 2.40 16.69", "H -8.16 1.37 15.42", "H -6.50 2.82 17.56", "H -5.84 1.79 16.28", "H -7.86 0.83 18.40", "H -7.08 -0.18 17.17", "H -4.83 0.32 18.18", "H -5.60 1.36 19.39", "H -6.91 -0.63 20.26", "H -6.11 -1.66 19.06", "H -3.87 -1.07 20.05", "H -4.67 -0.06 21.26", "H -5.84 -2.09 22.19", "H -5.10 -3.09 20.94", "H -3.53 -1.46 23.04", "H -2.81 -2.46 21.77", "H -4.02 -4.49 22.77", "H -4.50 -3.45 24.14", "H -1.80 -3.94 23.37", "O -5.31 -4.29 12.65", "P -5.46 -5.69 13.15", "O -5.38 -6.73 11.94", "O -6.82 -5.95 13.92", "C -4.21 -6.20 14.36", "C -4.52 -7.43 15.23", "C -3.43 -7.61 16.30", "C -3.65 -8.80 17.23", "C -2.51 -8.99 18.23", "C -2.69 -10.20 19.14", "C -1.50 -10.44 20.08", "C -1.71 -11.65 20.98", "C -0.56 -11.95 21.96", "C -0.87 -13.20 22.78", "C 0.21 -13.62 23.77", "O -0.06 -14.92 24.32", "H -7.59 -5.41 13.50", "H -4.09 -5.31 15.01", "H -3.27 -6.33 13.81", "H -4.59 -8.33 14.59", "H -5.50 -7.31 15.71", "H -2.45 -7.71 15.81", "H -3.37 -6.69 16.90", "H -3.77 -9.73 16.62", "H -4.61 -8.68 17.77", "H -1.56 -9.08 17.68", "H -2.41 -8.07 18.84", "H -3.62 -10.08 19.74", "H -2.85 -11.11 18.53", "H -0.58 -10.57 19.48", "H -1.33 -9.54 20.70", "H -2.65 -11.53 21.55", "H -1.87 -12.55 20.35", "H 0.38 -12.08 21.39", "H -0.39 -11.08 22.63", "H -1.02 -14.05 22.08", "H -1.82 -13.06 23.32", "H 0.31 -12.86 24.57", "H 1.19 -13.71 23.27", "H -0.93 -14.88 24.78", "H -4.11 -2.58 11.15", "H -1.13 -1.03 11.19"]}, "run_times": ["rev-vdW-DF2 relaxation of a molecule in VASP, with the learned potential PET-MAD-S choosing the steps, 4 runs (41 atoms): 391 to 635 s each on 32 vCPUs (AMD EPYC).", "single points of a molecule in VASP, in rev-vdW-DF2, optB88-vdW, BEEF-vdW (41 atoms): 490 s on 32 vCPUs (AMD EPYC).", "single points of a molecule in VASP, in r²SCAN+rVV10 (41 atoms): 431 s on 32 vCPUs (AMD EPYC).", "search over packings with the learned potential PET-MAD-S and D3, 20 runs (74 to 162 atoms): 721 to 2,732 s each on 32 vCPUs (AMD EPYC, Intel Xeon).", "rev-vdW-DF2 relaxation in VASP, with the learned potential PET-MAD-S choosing the steps, 12 runs (73 to 162 atoms): 441 to 2,301 s each on 32 vCPUs (AMD EPYC, Intel Xeon).", "rev-vdW-DF2 relaxation in VASP, with the learned potential PET-MAD-S choosing the steps, 6 runs (32 to 48 atoms): 432 to 820 s each on 16 vCPUs (AMD EPYC, Intel Xeon).", "single points in VASP, in rev-vdW-DF2, optB88-vdW, BEEF-vdW, 4 runs (73 to 162 atoms): 566 to 4,453 s each on 32 vCPUs (AMD EPYC, Intel Xeon).", "single points in VASP, in r²SCAN+rVV10, 6 runs (32 to 162 atoms): 1,507 to 6,281 s each on 32 vCPUs (AMD EPYC, Intel Xeon).", "single points in VASP, in rev-vdW-DF2, with spin, 3 runs (73 to 162 atoms): 397 to 2,365 s each on 32 vCPUs (AMD EPYC, Intel Xeon).", "single points in VASP, in rev-vdW-DF2, optB88-vdW, BEEF-vdW, 2 runs (32 to 48 atoms): 788 to 1,329 s each on 16 vCPUs (AMD EPYC, Intel Xeon).", "search over packings with the learned potential PET-MAD-S and D3, 10 runs (45 to 73 atoms): 197 to 689 s each on 16 vCPUs (AMD EPYC, Intel Xeon)."]}